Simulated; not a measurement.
{"formula": "Cs2Zr7CCl18", "space_group": "R-3", "property": "a calculation that gave no result", "of": {"calculation": "an absorption spectrum", "settings": {"gap": "HSE06", "wavelength": 589, "thickness": 500}}, "method": {"name": "an absorption spectrum, for the crystal as relaxed in r²SCAN+rVV10", "program": "dft"}, "notes": ["The remaining notes are on the crystal's structure and ground state.", "Without a U, the gap in r²SCAN+rVV10 of a compound with moments on an open d shell can be several times too narrow.", "r²SCAN+rVV10 can choose the wrong magnetic order, or give one to a crystal that really has none."], "caution": "The crystal's structure or ground state is in some doubt; see the notes after the results.", "structure": {"cell": {"a": 9.517, "c": 26.273}, "sites": [["Cs", "6c", 0, 0, 0.2767], ["Zr", "3a", 0, 0, 0], ["Zr", "18f", 0.0491, 0.2134, 0.5493], ["C", "3b", 0, 0, 0.5], ["Cl", "18f", 0.0339, 0.2341, 0.9432], ["Cl", "18f", 0.0424, 0.242, 0.1674], ["Cl", "18f", 0.0541, 0.2394, 0.3884]], "relaxed_in": "r²SCAN+rVV10", "starting_structure": "a guess, made by putting other elements into another crystal's structure, and relaxing or resizing it with learned potentials"}, "ground_state": {"method": "r²SCAN+rVV10", "program": "dft", "energy_above_hull_meV_per_atom": 1, "magnetic_order": "antiferromagnetic", "kind_of_order_is_decided_in_this_method": false}, "notes_on_the_results": {"notes": ["The electrons settled in another state when the spectrum was calculated.", "The remaining notes are on the crystal's structure and ground state.", "In its magnetic order, a distortion strains the crystal by up to 0.3% and shifts atoms by up to 0.03 Å, which is averaged out in the structure that is given."]}, "run_times": {"this_calculation": ["r²SCAN+rVV10 single point with independent-particle optics (56 atoms, 100 k-points, 551 bands, k·p interpolation between the k-points, spin-polarised): 14 min on 32 vCPUs (Intel Xeon)."]}}